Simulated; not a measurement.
{"material": "Pm-3m YPd₃(111) on P6₃/mmc Li₃As(0001)", "family": "metals on semiconductors and insulators", "design": {"substrate": "Li3As", "film": "YPd3", "fit": 1}, "method": "One abrupt interface between two stoichiometric slabs in vacuum, at 0 K, with the film strained to the substrate. Indices are on the axes of each space group's standard setting. Each crystal was relaxed beforehand in r²SCAN+rVV10 in VASP. The learned potential PET-MAD ranked its faces and endings, and with D3 chose the arrangement, and but for magnetic metals and some other magnets set the film's thinning and inner displacements and each slab's far face, which DFT holds as they are. r²SCAN+rVV10 in our DFT code (PAW, 480 eV, dipole correction) relaxed up to 6 Å on each side of the interface, and the same atoms of each slab alone, for up to three pairs of endings. The values are those of the pair with the highest work of separation less the cost of its two cuts, which is the potential's less what the bare slabs gain in DFT. Band edges are those of the unstrained bulk crystals in HSE06, plus any spin–orbit shift from r²SCAN in VASP, lined up by the atoms' potentials in each slab's middle, and followed to the interface along any field there.", "check_against_measurements": {"summary": "The barriers were compared with published measurements on 249 pairs, whatever face was measured and with a pair's two barriers related by its measured gap, and were 0.45 eV off for electrons and 0.53 for holes (root mean square), with the largest misses on wide gaps. Their differences between two substrates under one metal beat predicting none, though for electrons only narrowly without the gaps of over 5 eV, but those between two metals on one substrate didn't: they were 0.44 eV off against 0.38, though 70% of those measured at 0.2 eV or more had the right sign. The works were compared with those of 62 pairs, mostly from liquid drops on ceramics or glass and then raised by 28% (the median by which the solid metals' calculated surface energies exceed their liquids' measured surface tensions), and were 0.76 J/m² too high on average, most of all on nitrides, SiC and diamond, and their differences were worse than predicting none (1.04 against 0.54 J/m²). The dipole is unchecked. Where two metals' barriers were calculated to differ by 0.65 eV or more, the measured difference was typically a third of that, so a ranking of metals is the calculation's, and may not hold in real contacts. The 25 electron barriers that were calculated at 0.6 eV or less, with 1.5 eV or more for holes, were 0.5 eV too low on average. About a fifth of the library was added after this comparison: most of its magnets, ordered alloys and semimetals, every crystal of over 24 atoms, and those with Pr, Nd or a noble gas. Eleven electron barriers with those metals, seven of them Cr's, were then 0.77 eV off, or 0.43 without Cr on BN, which was 2.2 eV too low. Three more were stopped unfinished.", "properties": {"electron barrier": {"bar": "missed, with an error in a change of substrate of 0.63 eV, against a bar of 0.40 and 1.31 for predicting no change", "least_change_taken_as_resolved": "0.65 eV"}, "hole barrier": {"bar": "missed, with an error in a change of substrate of 0.80 eV, against a bar of 0.40 and 1.71 for predicting no change", "least_change_taken_as_resolved": "0.8 eV"}}, "failed": {"a barrier's change between two metals on one substrate": "an error of 0.44 eV, against a bar of 0.40 and 0.38 for predicting no change", "work of separation": "an error in a change of 1.04 J/m², against a bar of 0.45 and 0.54 for predicting no change"}}, "known_limit": "Against measurements of liquid metals on crystals with a gap, this method's works of separation did worse than predicting no change. They are those of ideal, clean faces, and can be many times the measured ones, above all on diamond, SiC and nitrides.", "warnings": ["Nothing tests how far the two crystals would react in time, or whether this interface could be grown. Other faces, endings or oxygen contents can give very different values."], "caution": "Some of these results are doubtful; see the notes after them.", "substrate": {"formula": "Li3As", "space_group": "P6_3/mmc", "lattice_lengths_A": [4.345, 4.345, 7.748], "face": "(0001)", "cells_in_the_ending": 1, "outer_planes_before_relaxing": "Li, LiAs at 1.3 Å, Li at 2.6 Å", "on_the_relaxed_bare_face": "each element's outermost atom lies at a depth of 0.0 Å for Li and 1.1 Å for As", "hse06_gap_eV": 1.08, "r2scan_rvv10_gap_without_spin_orbit_coupling_eV": 0.99, "spin_orbit_coupling_included": true, "bare_ionisation_energy_eV": 3.24, "bare_electron_affinity_eV": 2.16}, "film": {"formula": "YPd3", "space_group": "Pm-3m", "lattice_lengths_A": [4.083, 4.083, 4.083], "face": "(111)", "cells_in_the_ending": 1, "outer_planes_before_relaxing": "YPd₃, YPd₃ at 2.4 Å", "on_the_relaxed_bare_face": "each element's outermost atom lies at a depth of 0.0 Å for Y and 0.1 Å for Pd", "note": "The lattice lengths are the unstrained crystal's, and the bare levels the strained film's.", "bare_work_function_eV": 4.14}, "fit": "4 cells of YPd₃(111) on 7 of Li₃As(0001), with [01-1] along [5-4-10], in 114.4 Å² and 248 atoms; the film is strained by −0.5% and −0.5% in the plane and +0.5% along its normal", "values": {"electron_barrier_eV": -0.12, "hole_barrier_eV": 1.2, "work_of_separation_J_per_m2": 1.19, "shortest_distance_across_A": 2.37, "interface_dipole_eV": 2.1}, "standard_errors": {"electron_barrier_eV": 0.2, "hole_barrier_eV": 0.2, "interface_dipole_eV": 0.2}, "definitions": {"electron_barrier_eV": "The substrate's conduction edge less the Fermi level.", "hole_barrier_eV": "The Fermi level less the substrate's valence edge.", "work_of_separation_J_per_m2": "The energy to part the interface into two relaxed slabs, with the film still strained.", "shortest_distance_across_A": "The shortest distance between an atom of the substrate and one of the film.", "interface_dipole_eV": "How far joining raises the film's levels against the substrate's, from where a common vacuum level puts them.", "standard_errors": "Rough allowances for tied endings, a field in a slab, charge in r²SCAN's bands or a semimetal's gap on the k-mesh. They aren't statistical, and leave out the method's own error."}, "search": ["the learned potential PET-MAD, with D3's dispersion, relaxed 32 placings, and has a work of separation of 1.46 J/m² for this one", "Li₃As ends, before relaxing and in one cell of its face, in Li, LiAs at 1.3 Å, Li at 2.6 Å", "YPd₃ ends, before relaxing and in one cell of its face, in YPd₃, YPd₃ at 2.4 Å"], "other_endings": [], "bonding": "shortest distance across 2.37 Å (Pd–Li, the film's atom first); contacts within 1.17 times their covalent radii and 0.7 Å of both atoms' shortest: Pd–Li 21.0 per nm² at 2.37–3.08 Å, Pd–As 4.4 per nm² at 2.60–3.00 Å, Y–Li 7.9 per nm² at 2.83–3.43 Å, Y–As 2.6 per nm² at 3.23–3.31 Å", "structure": {"cell_A": [[-2.172, 11.289, 0.0], [-8.69, -7.526, 0.0], [0.0, 0.0, 46.08]], "symbols": "Li Li As Li Li Li As Li Li Li As Li Li Li As Li Li Li As Li Li Li As Li Li Li As Li Li Li As Li Li Li As Li Li Li As Li Li Li As Li Li Li As Li Li Li As Li Li Li As Li Li Li As Li Li Li As Li Li Li As Li Li Li As Li Li Li As Li Li Li As Li Li Li As Li Li Li As Li Li Li As Li Li Li As Li Li Li As Li Li Li As Li Li Li As Li Li Li As Li Li Li As Li Li Li As Li Li Li As Li Li Li As Li Li Li As Li Li Li As Li Li Li As Li Li Li As Li Li Li As Li Li Li As Li Li Li As Li Li Li As Li Li Li As Li Li Li As Li Y Pd Pd Pd Y Pd Pd Pd Y Pd Pd Pd Y Pd Pd Pd Y Pd Pd Pd Y Pd Pd Pd Y Pd Pd Pd Y Pd Pd Pd Y Pd Pd Pd Y Pd Pd Pd Y Pd Pd Pd Y Pd Pd Pd Y Pd Pd Pd Y Pd Pd Pd Y Pd Pd Pd Y Pd Pd Pd Y Pd Pd Pd Y Pd Pd Pd Y Pd Pd Pd Y Pd Pd Pd", "substrate_atoms": 168, "positions_from_the_learned_potential_A": [[-4.34, -2.51, 6.51], [-6.52, -3.76, 7.77], [-6.52, -1.25, 7.65], [-4.35, -2.51, 9.0], [-6.52, -1.25, 10.26], [-6.52, -3.76, 11.54], [-4.34, -2.51, 11.54], [-6.52, -1.25, 12.82], [-4.34, -2.51, 14.13], [-6.52, -3.76, 15.41], [-6.52, -1.25, 15.41], [-4.34, -2.51, 16.7], [-6.52, -1.25, 18.0], [-6.52, -3.76, 19.29], [-4.34, -2.51, 19.29], [-6.52, -1.25, 20.57], [-4.34, -2.51, 21.88], [-6.52, -3.76, 23.16], [-6.52, -1.25, 23.16], [-4.43, -2.54, 24.41], [-7.02, -0.91, 25.65], [-6.41, -3.7, 26.89], [-4.25, -2.54, 28.11], [-6.54, -1.01, 28.1], [-6.52, 1.25, 6.51], [-8.69, -0.0, 7.77], [-8.69, 2.51, 7.65], [-6.52, 1.25, 9.0], [-8.69, 2.51, 10.26], [-8.69, 0.0, 11.54], [-6.52, 1.25, 11.54], [-8.69, 2.51, 12.82], [-6.52, 1.25, 14.13], [-8.69, 0.0, 15.41], [-8.69, 2.51, 15.41], [-6.52, 1.25, 16.7], [-8.69, 2.51, 18.0], [-8.69, 0.0, 19.29], [-6.52, 1.25, 19.29], [-8.69, 2.51, 20.57], [-6.52, 1.25, 21.88], [-8.69, 0.0, 23.16], [-8.69, 2.51, 23.16], [-6.41, 1.35, 24.41], [-8.56, 2.37, 25.8], [-8.72, 0.23, 27.64], [-6.45, 1.26, 27.06], [-10.04, 3.21, 28.01], [-2.17, 1.25, 6.51], [-4.35, -0.0, 7.77], [-4.34, 2.51, 7.65], [-2.18, 1.25, 9.0], [-4.35, 2.51, 10.26], [-4.34, 0.0, 11.54], [-2.17, 1.25, 11.54], [-4.34, 2.51, 12.82], [-2.17, 1.25, 14.13], [-4.34, 0.0, 15.41], [-4.34, 2.51, 15.41], [-2.17, 1.25, 16.7], [-4.34, 2.51, 18.0], [-4.34, 0.0, 19.29], [-2.17, 1.25, 19.29], [-4.34, 2.51, 20.57], [-2.17, 1.25, 21.88], [-4.34, 0.0, 23.16], [-4.34, 2.51, 23.16], [-2.24, 1.27, 24.4], [-4.26, 2.56, 25.74], [-4.34, -0.1, 27.07], [-2.17, 1.14, 26.99], [-4.57, 2.69, 28.14], [-4.34, 5.02, 6.51], [-6.52, 3.76, 7.77], [-6.52, 6.27, 7.65], [-4.35, 5.01, 9.0], [-6.52, 6.27, 10.26], [-6.52, 3.76, 11.54], [-4.34, 5.02, 11.54], [-6.52, 6.27, 12.82], [-4.34, 5.02, 14.13], [-6.52, 3.76, 15.41], [-6.52, 6.27, 15.41], [-4.34, 5.02, 16.7], [-6.52, 6.27, 18.0], [-6.52, 3.76, 19.29], [-4.34, 5.02, 19.29], [-6.52, 6.27, 20.57], [-4.34, 5.02, 21.88], [-6.52, 3.76, 23.16], [-6.52, 6.27, 23.16], [-4.23, 5.03, 24.43], [-6.48, 5.74, 25.62], [-6.71, 3.65, 27.48], [-4.34, 5.06, 27.11], [-6.71, 6.03, 28.11], [-8.69, 5.02, 6.51], [-2.17, 11.29, 7.77], [-8.69, -5.02, 7.65], [-8.69, 5.01, 9.0], [-8.69, -5.02, 10.26], [0.0, 0.0, 11.54], [-8.69, 5.02, 11.54], [-8.69, -5.02, 12.82], [-8.69, 5.02, 14.13], [0.0, 0.0, 15.41], [-8.69, -5.02, 15.41], [-8.69, 5.02, 16.7], [-8.69, -5.02, 18.0], [0.0, 0.0, 19.29], [-8.69, 5.02, 19.29], [-8.69, -5.02, 20.57], [-8.69, 5.02, 21.88], [0.0, 0.0, 23.16], [-8.69, -5.02, 23.16], [-8.72, 5.04, 24.34], [-8.8, -4.78, 25.77], [-8.7, -7.45, 25.89], [-8.73, 5.03, 26.89], [-8.7, -5.69, 28.15], [-8.69, -2.51, 6.51], [-2.17, 3.76, 7.77], [-2.17, 6.27, 7.65], [-8.69, -2.51, 9.0], [-2.18, 6.27, 10.26], [-2.17, 3.76, 11.54], [-8.69, -2.51, 11.54], [-2.17, 6.27, 12.82], [-8.69, -2.51, 14.13], [-2.17, 3.76, 15.41], [-2.17, 6.27, 15.41], [-8.69, -2.51, 16.7], [-2.17, 6.27, 18.0], [-2.17, 3.76, 19.29], [-8.69, -2.51, 19.29], [-2.17, 6.27, 20.57], [-8.69, -2.51, 21.88], [-2.17, 3.76, 23.16], [-2.17, 6.27, 23.16], [-8.68, -2.53, 24.39], [-2.07, 6.28, 25.67], [-2.07, 3.71, 27.84], [-8.59, -2.46, 27.11], [-1.98, 6.39, 28.01], [-2.17, 8.78, 6.51], [-4.35, 7.52, 7.77], [-2.17, -1.25, 7.65], [-2.18, 8.78, 9.0], [-2.18, -1.25, 10.26], [-4.34, 7.53, 11.54], [-2.17, 8.78, 11.54], [-2.17, -1.25, 12.82], [-2.17, 8.78, 14.13], [-4.34, 7.53, 15.41], [-2.17, -1.25, 15.41], [-2.17, 8.78, 16.7], [-2.17, -1.25, 18.0], [-4.34, 7.53, 19.29], [-2.17, 8.78, 19.29], [-2.17, -1.25, 20.57], [-2.17, 8.78, 21.88], [-4.34, 7.53, 23.16], [-2.17, -1.25, 23.16], [-2.13, 8.73, 24.31], [-2.14, -1.28, 25.66], [-4.41, 7.55, 27.03], [-2.18, 8.75, 26.79], [-1.67, -1.26, 28.08], [-4.14, -2.57, 39.57], [-10.12, 2.13, 39.45], [-1.97, -0.69, 39.45], [-3.6, 7.78, 39.45], [-4.14, 6.21, 37.14], [-4.7, 9.03, 37.16], [-1.96, 8.08, 37.16], [-6.85, 7.16, 37.16], [-3.05, 9.34, 34.8], [-5.77, -2.89, 34.8], [-5.22, 7.46, 34.8], [-3.6, -1.0, 34.8], [-4.14, -2.56, 32.5], [-10.1, 2.13, 32.44], [-1.99, -0.68, 32.44], [-3.6, 7.79, 32.4], [-4.17, 6.19, 30.04], [-4.7, 9.04, 30.13], [-2.01, 8.21, 29.91], [-6.88, 7.14, 30.18], [-9.58, -0.68, 39.57], [-4.69, 0.25, 39.45], [-7.4, 1.19, 39.45], [-6.86, -1.63, 39.45], [-7.4, -3.2, 37.14], [-7.96, -0.38, 37.16], [-5.22, -1.33, 37.16], [-1.42, 5.28, 37.16], [-6.31, -0.06, 34.8], [-2.51, 6.52, 34.8], [-8.48, -1.94, 34.8], [-9.03, 0.88, 34.8], [-9.6, -0.66, 32.44], [-4.69, 0.26, 32.4], [-7.38, 1.18, 32.45], [-6.86, -1.65, 32.43], [-7.46, -3.25, 29.97], [-7.99, -0.41, 30.15], [-5.25, -1.32, 30.15], [-1.45, 5.26, 30.16], [-5.23, 3.08, 39.57], [-9.03, -3.51, 39.45], [-3.06, 4.96, 39.45], [-2.52, 2.13, 39.45], [-3.06, 0.56, 37.14], [-3.61, 3.38, 37.16], [-0.88, 2.43, 37.16], [-5.77, 1.52, 37.16], [-1.97, 3.7, 34.8], [-6.85, 2.76, 34.8], [-4.14, 1.82, 34.8], [-4.68, 4.64, 34.8], [-5.23, 3.05, 32.45], [-9.0, -3.48, 32.48], [-3.07, 4.99, 32.48], [-2.52, 2.1, 32.49], [-3.04, 0.62, 30.0], [-3.54, 3.41, 30.23], [-0.93, 2.51, 30.26], [-5.8, 1.39, 29.92], [-8.49, -6.33, 39.57], [-5.77, 5.9, 39.45], [-6.31, -4.45, 39.45], [-7.95, 4.01, 39.45], [-8.49, 2.44, 37.14], [-9.04, 5.27, 37.16], [-6.31, 4.32, 37.16], [-2.51, 10.93, 37.16], [-7.4, 5.58, 34.8], [-1.42, 0.88, 34.8], [-9.57, 3.7, 34.8], [-7.94, -4.77, 34.8], [-8.44, -6.33, 32.47], [-5.76, 5.9, 32.44], [-6.33, -4.46, 32.4], [-7.94, 4.02, 32.42], [-8.38, 2.39, 30.16], [-8.94, 5.21, 29.88], [-6.27, 4.3, 30.1], [-2.52, 10.94, 30.19]], "relaxed_positions_A": [[-4.34, -2.51, 6.51], [-6.52, -3.76, 7.77], [-6.52, -1.25, 7.65], [-4.35, -2.51, 9.0], [-6.52, -1.25, 10.26], [-6.52, -3.76, 11.54], [-4.34, -2.51, 11.54], [-6.52, -1.25, 12.82], [-4.34, -2.51, 14.13], [-6.52, -3.76, 15.41], [-6.52, -1.25, 15.41], [-4.34, -2.51, 16.7], [-6.52, -1.25, 18.0], [-6.52, -3.76, 19.29], [-4.34, -2.51, 19.29], [-6.52, -1.25, 20.57], [-4.34, -2.51, 21.88], [-6.52, -3.76, 23.16], [-6.52, -1.25, 23.16], [-4.45, -2.55, 24.47], [-6.97, -0.94, 25.7], [-6.42, -3.72, 27.06], [-4.26, -2.54, 28.1], [-6.54, -1.01, 28.16], [-6.52, 1.25, 6.51], [-8.69, -0.0, 7.77], [-8.69, 2.51, 7.65], [-6.52, 1.25, 9.0], [-8.69, 2.51, 10.26], [-8.69, 0.0, 11.54], [-6.52, 1.25, 11.54], [-8.69, 2.51, 12.82], [-6.52, 1.25, 14.13], [-8.69, 0.0, 15.41], [-8.69, 2.51, 15.41], [-6.52, 1.25, 16.7], [-8.69, 2.51, 18.0], [-8.69, 0.0, 19.29], [-6.52, 1.25, 19.29], [-8.69, 2.51, 20.57], [-6.52, 1.25, 21.88], [-8.69, 0.0, 23.16], [-8.69, 2.51, 23.16], [-6.41, 1.36, 24.44], [-8.56, 2.39, 25.84], [-8.7, 0.25, 27.69], [-6.44, 1.26, 27.05], [-9.97, 3.19, 28.09], [-2.17, 1.25, 6.51], [-4.35, -0.0, 7.77], [-4.34, 2.51, 7.65], [-2.18, 1.25, 9.0], [-4.35, 2.51, 10.26], [-4.34, 0.0, 11.54], [-2.17, 1.25, 11.54], [-4.34, 2.51, 12.82], [-2.17, 1.25, 14.13], [-4.34, 0.0, 15.41], [-4.34, 2.51, 15.41], [-2.17, 1.25, 16.7], [-4.34, 2.51, 18.0], [-4.34, 0.0, 19.29], [-2.17, 1.25, 19.29], [-4.34, 2.51, 20.57], [-2.17, 1.25, 21.88], [-4.34, 0.0, 23.16], [-4.34, 2.51, 23.16], [-2.24, 1.28, 24.41], [-4.26, 2.56, 25.79], [-4.34, -0.07, 27.25], [-2.18, 1.17, 26.97], [-4.56, 2.71, 28.19], [-4.34, 5.02, 6.51], [-6.52, 3.76, 7.77], [-6.52, 6.27, 7.65], [-4.35, 5.01, 9.0], [-6.52, 6.27, 10.26], [-6.52, 3.76, 11.54], [-4.34, 5.02, 11.54], [-6.52, 6.27, 12.82], [-4.34, 5.02, 14.13], [-6.52, 3.76, 15.41], [-6.52, 6.27, 15.41], [-4.34, 5.02, 16.7], [-6.52, 6.27, 18.0], [-6.52, 3.76, 19.29], [-4.34, 5.02, 19.29], [-6.52, 6.27, 20.57], [-4.34, 5.02, 21.88], [-6.52, 3.76, 23.16], [-6.52, 6.27, 23.16], [-4.23, 5.03, 24.46], [-6.47, 5.79, 25.68], [-6.71, 3.65, 27.55], [-4.33, 5.08, 27.11], [-6.7, 6.03, 28.16], [-8.69, 5.02, 6.51], [-2.17, 11.29, 7.77], [-8.69, -5.02, 7.65], [-8.69, 5.01, 9.0], [-8.69, -5.02, 10.26], [0.0, 0.0, 11.54], [-8.69, 5.02, 11.54], [-8.69, -5.02, 12.82], [-8.69, 5.02, 14.13], [0.0, 0.0, 15.41], [-8.69, -5.02, 15.41], [-8.69, 5.02, 16.7], [-8.69, -5.02, 18.0], [0.0, 0.0, 19.29], [-8.69, 5.02, 19.29], [-8.69, -5.02, 20.57], [-8.69, 5.02, 21.88], [0.0, 0.0, 23.16], [-8.69, -5.02, 23.16], [-8.73, 5.05, 24.38], [-8.81, -4.79, 25.84], [-8.72, -7.46, 25.96], [-8.73, 5.03, 26.91], [-8.71, -5.75, 28.21], [-8.69, -2.51, 6.51], [-2.17, 3.76, 7.77], [-2.17, 6.27, 7.65], [-8.69, -2.51, 9.0], [-2.18, 6.27, 10.26], [-2.17, 3.76, 11.54], [-8.69, -2.51, 11.54], [-2.17, 6.27, 12.82], [-8.69, -2.51, 14.13], [-2.17, 3.76, 15.41], [-2.17, 6.27, 15.41], [-8.69, -2.51, 16.7], [-2.17, 6.27, 18.0], [-2.17, 3.76, 19.29], [-8.69, -2.51, 19.29], [-2.17, 6.27, 20.57], [-8.69, -2.51, 21.88], [-2.17, 3.76, 23.16], [-2.17, 6.27, 23.16], [-8.68, -2.54, 24.43], [-2.09, 6.27, 25.72], [-2.07, 3.71, 27.9], [-8.6, -2.45, 27.12], [-1.96, 6.41, 28.08], [-2.17, 8.78, 6.51], [-4.35, 7.52, 7.77], [-2.17, -1.25, 7.65], [-2.18, 8.78, 9.0], [-2.18, -1.25, 10.26], [-4.34, 7.53, 11.54], [-2.17, 8.78, 11.54], [-2.17, -1.25, 12.82], [-2.17, 8.78, 14.13], [-4.34, 7.53, 15.41], [-2.17, -1.25, 15.41], [-2.17, 8.78, 16.7], [-2.17, -1.25, 18.0], [-4.34, 7.53, 19.29], [-2.17, 8.78, 19.29], [-2.17, -1.25, 20.57], [-2.17, 8.78, 21.88], [-4.34, 7.53, 23.16], [-2.17, -1.25, 23.16], [-2.14, 8.74, 24.35], [-2.2, -1.26, 25.72], [-4.37, 7.57, 27.19], [-2.18, 8.78, 26.81], [-1.64, -1.21, 28.14], [-4.14, -2.57, 39.64], [-10.11, 2.13, 39.52], [-1.96, -0.69, 39.52], [-3.6, 7.77, 39.52], [-4.14, 6.2, 37.21], [-4.69, 9.02, 37.23], [-1.96, 8.07, 37.23], [-6.85, 7.16, 37.24], [-3.05, 9.34, 34.87], [-5.76, -2.89, 34.87], [-5.22, 7.46, 34.87], [-3.59, -1.01, 34.87], [-4.14, -2.56, 32.56], [-10.09, 2.12, 32.5], [-1.98, -0.69, 32.49], [-3.59, 7.79, 32.46], [-4.16, 6.18, 30.14], [-4.7, 9.02, 30.16], [-1.98, 8.19, 29.96], [-6.88, 7.16, 30.23], [-9.57, -0.69, 39.64], [-4.68, 0.25, 39.52], [-7.4, 1.19, 39.52], [-6.86, -1.64, 39.52], [-7.4, -3.21, 37.21], [-7.95, -0.38, 37.23], [-5.21, -1.33, 37.23], [-1.42, 5.28, 37.24], [-6.31, -0.07, 34.87], [-2.5, 6.52, 34.87], [-8.48, -1.95, 34.87], [-9.02, 0.87, 34.87], [-9.59, -0.67, 32.51], [-4.69, 0.25, 32.45], [-7.38, 1.17, 32.52], [-6.84, -1.65, 32.49], [-7.44, -3.24, 30.11], [-7.98, -0.4, 30.21], [-5.22, -1.32, 30.18], [-1.44, 5.26, 30.21], [-5.22, 3.07, 39.64], [-9.03, -3.52, 39.52], [-3.05, 4.95, 39.52], [-2.51, 2.13, 39.52], [-3.05, 0.56, 37.21], [-3.6, 3.38, 37.23], [-0.87, 2.43, 37.23], [-5.76, 1.51, 37.24], [-1.96, 3.69, 34.87], [-6.85, 2.75, 34.87], [-4.13, 1.81, 34.87], [-4.68, 4.64, 34.87], [-5.23, 3.05, 32.52], [-9.0, -3.5, 32.54], [-3.06, 4.98, 32.53], [-2.52, 2.1, 32.56], [-3.02, 0.61, 30.13], [-3.54, 3.39, 30.29], [-0.91, 2.5, 30.31], [-5.78, 1.39, 29.94], [-8.48, -6.33, 39.64], [-5.77, 5.89, 39.52], [-6.31, -4.46, 39.52], [-7.94, 4.01, 39.52], [-8.48, 2.44, 37.21], [-9.04, 5.26, 37.23], [-6.3, 4.31, 37.23], [-2.5, 10.92, 37.24], [-7.39, 5.58, 34.87], [-1.42, 0.87, 34.87], [-9.56, 3.69, 34.87], [-7.94, -4.77, 34.87], [-8.44, -6.34, 32.52], [-5.76, 5.9, 32.5], [-6.31, -4.46, 32.47], [-7.93, 4.03, 32.48], [-8.36, 2.39, 30.27], [-8.94, 5.19, 29.9], [-6.27, 4.3, 30.17], [-2.48, 10.92, 30.25]], "largest_force_eV_per_A": 0.021}, "notes_on_the_results": {"warnings": ["The Fermi level has reached r²SCAN's own conduction band, whose carriers hold it back, so the barriers are less sure. The edges are read just behind the relaxed atoms.", "A negative barrier's size isn't reliable, since the edges were corrected after the charge had settled, and the k-mesh misses the band's extremum. It means that there is little or no barrier, and that the other is about the gap.", "The joined cell has rearranged, moving an atom of Li in Li₃As by 1.5 Å, and another search could end elsewhere."]}, "run_times": ["structure search with the learned potential PET-MAD and D3 (248 atoms): 361 s on 16 vCPUs (AMD EPYC).", "r²SCAN+rVV10 potentials and edges of a bulk crystal in our DFT code (8 atoms): 4 s on 16 vCPUs (AMD EPYC).", "HSE06 band edges of a bulk crystal in our DFT code (8 atoms): 6 s on 16 vCPUs (AMD EPYC).", "r²SCAN+rVV10 relaxation of a slab in our DFT code, 3 runs (80 to 248 atoms): 37 to 1,162 s each on 16 vCPUs (AMD EPYC, Intel Xeon).", "r²SCAN+rVV10 single point of a slab in our DFT code (248 atoms): 487 s on 60 vCPUs (Intel Xeon).", "r²SCAN+rVV10 single point of a slab in our DFT code, 2 runs (80 to 168 atoms): 80 to 152 s each on 16 vCPUs (AMD EPYC, Intel Xeon)."]}